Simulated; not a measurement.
{"material": "P6₃mc CdSe(0001)A on P-3m1 Ag₂BaS₂(0001)", "family": "junctions of semiconductors and insulators", "design": {"substrate": "Ag2BaS2", "film": "CdSe", "fit": 1}, "method": "One abrupt interface between two stoichiometric slabs in vacuum, at 0 K, with the film strained to the substrate. Indices are on the axes of each space group's standard setting. Each crystal was relaxed beforehand in r²SCAN+rVV10 in VASP. The learned potential PET-MAD ranked its faces and endings, and with D3 chose the arrangement, and but for magnetic metals and some other magnets set the film's thinning and inner displacements and each slab's far face, which DFT holds as they are. r²SCAN+rVV10 in our DFT code (PAW, 480 eV, dipole correction) relaxed up to 6 Å on each side of the interface, and the same atoms of each slab alone, for up to three pairs of endings. The values are those of the pair with the highest work of separation less the cost of its two cuts, which is the potential's less what the bare slabs gain in DFT. Band edges are those of the unstrained bulk crystals in HSE06, plus any spin–orbit shift from r²SCAN in VASP, lined up by the atoms' potentials in each slab's middle, and followed to the interface along any field there.", "check_against_measurements": {"summary": "The valence offsets were compared with published measurements on 103 pairs, whatever face was measured, and the conduction offsets on 40, many of them derived from measured gaps. They were 0.91 and 0.93 eV off (root mean square). Half of the valence offsets were within 0.38 eV, but 19 missed by over 1 eV, and the worst by 3.9 eV. Sorted afterwards, those with a face that is said to be made neutral by a partly filled plane, or with a warning of a field, did no better than predicting no change, and those with a gap of over 6 eV were about 1.2 eV off. The work and the dipole are unchecked. About a fifth of the library was added after this comparison: most of its magnets, ordered alloys and semimetals, every crystal of over 24 atoms, and those with Pr, Nd or a noble gas.", "properties": {"valence offset": {"bar": "missed, with a mean error in a change of 0.92 eV, against a bar of 0.35 and 1.76 for predicting no change", "least_change_taken_as_resolved": "0.95 eV"}, "conduction offset": {"bar": "missed, with a mean error in a change of 0.70 eV, against a bar of 0.35 and 1.42 for predicting no change", "least_change_taken_as_resolved": "0.95 eV"}}}, "warnings": ["Nothing tests how far the two crystals would react in time, or whether this interface could be grown. Other faces, endings or oxygen contents can give very different values."], "caution": "Some of these results are doubtful; see the notes after them.", "substrate": {"formula": "Ag2BaS2", "space_group": "P-3m1", "lattice_lengths_A": [4.353, 4.353, 7.203], "face": "(0001)", "cells_in_the_ending": 1, "outer_planes_before_relaxing": "Ag, S at 0.9 Å, Ba at 2.7 Å", "on_the_relaxed_bare_face": "each element's outermost atom lies at a depth of 0.0 Å for Ag, 0.5 Å for S and 2.4 Å for Ba", "hse06_gap_eV": 1.99, "r2scan_rvv10_gap_without_spin_orbit_coupling_eV": 1.36, "spin_orbit_coupling_included": true, "bare_ionisation_energy_eV": 5.6, "bare_electron_affinity_eV": 3.61}, "film": {"formula": "CdSe", "space_group": "P6_3mc", "lattice_lengths_A": [4.328, 4.328, 7.049], "face": "(0001)A", "cells_in_the_ending": 4, "outer_planes_before_relaxing": "Cd₃, Se₄ at 0.9 Å", "on_the_relaxed_bare_face": "each element's outermost atom lies at a depth of 0.0 Å for Se and 0.0 Å for Cd", "note": "The lattice lengths are the unstrained crystal's, and the bare levels the strained film's.", "hse06_gap_eV": 1.46, "r2scan_rvv10_gap_without_spin_orbit_coupling_eV": 1.08, "spin_orbit_coupling_included": true, "bare_ionisation_energy_eV": 5.76, "bare_electron_affinity_eV": 4.31}, "fit": "4 cells of CdSe(0001)A on 4 of Ag₂BaS₂(0001), with [1-210] along [11-20], in 65.6 Å² and 136 atoms; the film is strained by +0.6% and +0.6% in the plane and −0.4% along its normal", "values": {"valence_offset_eV": 0.28, "conduction_offset_eV": -0.25, "work_of_separation_J_per_m2": 0.77, "shortest_distance_across_A": 2.73, "interface_dipole_eV": 0.45, "alignment": "straddling (type I), with the lower conduction edge in CdSe and the higher valence edge in CdSe"}, "standard_errors": {}, "definitions": {"valence_offset_eV": "The film's valence edge less the substrate's.", "conduction_offset_eV": "The film's conduction edge less the substrate's.", "work_of_separation_J_per_m2": "The energy to part the interface into two relaxed slabs, with the film still strained.", "shortest_distance_across_A": "The shortest distance between an atom of the substrate and one of the film.", "interface_dipole_eV": "How far joining raises the film's levels against the substrate's, from where a common vacuum level puts them."}, "search": ["the learned potential PET-MAD, with D3's dispersion, relaxed 32 placings of 2 pairs of endings, and has a work of separation of 0.80 J/m² for this one", "Ag₂BaS₂ ends, before relaxing and in one cell of its face, in Ag, S at 0.9 Å, Ba at 2.7 Å", "CdSe(0001)A is made neutral by a partly filled outer plane, and ends, before relaxing and in 4 cells of its face, in Cd₃, Se₄ at 0.9 Å"], "other_endings": ["in the same DFT with CdSe ending in Se, Cd₄ at 2.7 Å, which ranks 0.52 J/m² behind: valence offset −0.17 eV, conduction offset −0.70 eV, dipole +0.38 eV and work of separation 0.52 J/m², with a bare ionisation energy of 6.15 eV for CdSe and Se–Ag nearest across (its joined cell's furthest atom, of Se, moved 3.15 Å; less sure, for a field in a slab, a rearranged joined cell and a rearranged bare slab)"], "bonding": "shortest distance across 2.73 Å (Se–Ag, the film's atom first); contacts within 1.17 times their covalent radii and 0.7 Å of both atoms' shortest: Se–Ag 6.1 per nm² at 2.73–2.79 Å, Cd–S 4.6 per nm² at 2.84–2.85 Å, Cd–Ag 7.6 per nm² at 3.22–3.38 Å", "structure": {"cell_A": [[8.705, 0.0, 0.0], [-4.353, 7.539, 0.0], [0.0, 0.0, 64.8]], "symbols": "Ag S Ba S Ag Ag S Ba S Ag Ag S Ba S Ag Ag S Ba S Ag Ag S Ba S Ag Ag S Ba S Ag Ag S Ba S Ag Ag S Ba S Ag Ag S Ba S Ag Ag S Ba S Ag Ag S Ba S Ag Ag S Ba S Ag Ag S Ba S Ag Ag S Ba S Ag Ag S Ba S Ag Ag S Ba S Ag Cd Se Se Se Se Cd Cd Cd Cd Se Se Se Se Cd Cd Cd Cd Se Se Se Se Cd Cd Cd Cd Se Se Se Se Cd Cd Cd Cd Se Se Se Se Cd Cd Cd Cd Se Se Se Se Cd Cd Cd Cd Se Se Se Se Cd Cd Cd", "substrate_atoms": 80, "positions_from_the_learned_potential_A": [[2.18, 1.26, 6.72], [0.0, 2.51, 7.19], [0.0, 0.0, 9.12], [2.18, 1.26, 10.96], [0.0, 2.51, 11.85], [2.18, 1.26, 13.63], [0.0, 2.51, 14.5], [0.0, 0.0, 16.34], [2.18, 1.26, 18.18], [0.0, 2.51, 19.05], [2.18, 1.26, 20.83], [0.0, 2.51, 21.7], [0.0, 0.0, 23.54], [2.18, 1.26, 25.38], [0.0, 2.51, 26.25], [2.18, 1.26, 28.03], [0.0, 2.51, 28.88], [0.0, 0.01, 30.76], [2.18, 1.25, 32.67], [0.0, 2.49, 33.34], [0.0, 5.02, 6.72], [-2.17, 6.28, 7.19], [-2.17, 3.77, 9.12], [0.0, 5.02, 10.96], [-2.18, 6.28, 11.85], [0.0, 5.03, 13.63], [-2.18, 6.28, 14.5], [6.53, 3.77, 16.34], [0.0, 5.03, 18.18], [-2.18, 6.28, 19.05], [0.0, 5.03, 20.83], [-2.18, 6.28, 21.7], [6.53, 3.77, 23.54], [0.0, 5.03, 25.38], [-2.18, 6.28, 26.25], [0.0, 5.03, 28.03], [-2.17, 6.28, 28.91], [-2.16, 3.76, 30.75], [0.0, 5.03, 32.68], [-2.28, 6.2, 33.34], [6.53, 1.26, 6.72], [4.35, 2.51, 7.19], [4.35, 0.0, 9.12], [6.53, 1.26, 10.96], [4.35, 2.51, 11.85], [6.53, 1.26, 13.63], [4.35, 2.51, 14.5], [4.35, 0.0, 16.34], [6.53, 1.26, 18.18], [4.35, 2.51, 19.05], [6.53, 1.26, 20.83], [4.35, 2.51, 21.7], [4.35, 0.0, 23.54], [6.53, 1.26, 25.38], [4.35, 2.51, 26.25], [6.53, 1.26, 28.03], [4.35, 2.5, 28.91], [0.0, 7.53, 30.82], [6.53, 1.25, 32.67], [4.36, 2.6, 33.33], [4.35, 5.02, 6.72], [2.18, 6.28, 7.19], [2.18, 3.77, 9.12], [4.36, 5.02, 10.96], [2.18, 6.28, 11.85], [4.35, 5.03, 13.63], [2.18, 6.28, 14.5], [2.18, 3.77, 16.34], [4.35, 5.03, 18.18], [2.18, 6.28, 19.05], [4.35, 5.03, 20.83], [2.18, 6.28, 21.7], [2.18, 3.77, 23.54], [4.35, 5.03, 25.38], [2.18, 6.28, 26.25], [4.35, 5.03, 28.03], [2.17, 6.29, 28.91], [2.16, 3.76, 30.75], [4.36, 5.01, 32.45], [2.29, 6.18, 33.36], [-2.17, 3.93, 58.08], [-2.18, 6.35, 57.09], [4.45, 2.74, 57.07], [-0.08, 2.74, 57.06], [2.18, 6.46, 57.31], [4.17, 5.31, 56.12], [2.18, 1.42, 56.43], [6.54, 1.22, 56.11], [0.18, 5.32, 56.12], [4.34, 5.2, 53.5], [2.18, 1.43, 53.71], [6.53, 1.42, 53.49], [0.01, 5.21, 53.5], [-2.18, 6.46, 52.71], [4.35, 2.69, 52.71], [-0.0, 2.69, 52.71], [2.18, 6.46, 52.71], [-2.18, 6.46, 50.06], [4.35, 2.69, 50.06], [0.0, 2.69, 50.06], [2.18, 6.46, 50.06], [4.35, 5.2, 49.21], [2.18, 1.43, 49.21], [6.53, 1.43, 49.21], [0.0, 5.2, 49.21], [4.35, 5.2, 46.55], [2.18, 1.43, 46.55], [6.53, 1.43, 46.55], [0.0, 5.2, 46.55], [-2.18, 6.46, 45.7], [4.35, 2.69, 45.7], [-0.0, 2.69, 45.7], [2.18, 6.46, 45.7], [-2.18, 6.46, 43.04], [4.35, 2.69, 43.04], [0.0, 2.69, 43.04], [2.18, 6.46, 43.04], [4.35, 5.2, 42.19], [2.18, 1.43, 42.19], [6.53, 1.43, 42.19], [0.0, 5.2, 42.19], [4.36, 5.19, 39.56], [2.19, 1.42, 39.52], [6.51, 1.42, 39.52], [-0.0, 5.22, 39.52], [-2.2, 6.44, 38.68], [4.35, 2.69, 38.66], [0.0, 2.68, 38.77], [2.2, 6.44, 38.69], [-2.38, 6.44, 36.04], [4.34, 3.03, 36.03], [-0.0, 2.78, 36.08], [2.35, 6.46, 36.04], [2.32, 1.44, 35.58], [6.38, 1.45, 35.58], [-0.01, 5.44, 35.58]], "relaxed_positions_A": [[2.18, 1.26, 6.72], [0.0, 2.51, 7.19], [0.0, 0.0, 9.12], [2.18, 1.26, 10.96], [0.0, 2.51, 11.85], [2.18, 1.26, 13.63], [0.0, 2.51, 14.5], [0.0, 0.0, 16.34], [2.18, 1.26, 18.18], [0.0, 2.51, 19.05], [2.18, 1.26, 20.83], [0.0, 2.51, 21.7], [0.0, 0.0, 23.54], [2.18, 1.26, 25.38], [0.0, 2.51, 26.25], [2.18, 1.26, 28.03], [0.0, 2.51, 28.89], [0.0, 0.01, 30.73], [2.19, 1.25, 32.71], [0.0, 2.5, 33.31], [0.0, 5.02, 6.72], [-2.17, 6.28, 7.19], [-2.17, 3.77, 9.12], [0.0, 5.02, 10.96], [-2.18, 6.28, 11.85], [0.0, 5.03, 13.63], [-2.18, 6.28, 14.5], [6.53, 3.77, 16.34], [0.0, 5.03, 18.18], [-2.18, 6.28, 19.05], [0.0, 5.03, 20.83], [-2.18, 6.28, 21.7], [6.53, 3.77, 23.54], [0.0, 5.03, 25.38], [-2.18, 6.28, 26.25], [0.0, 5.03, 28.03], [-2.17, 6.29, 28.92], [-2.16, 3.76, 30.73], [0.0, 5.04, 32.71], [-2.29, 6.19, 33.32], [6.53, 1.26, 6.72], [4.35, 2.51, 7.19], [4.35, 0.0, 9.12], [6.53, 1.26, 10.96], [4.35, 2.51, 11.85], [6.53, 1.26, 13.63], [4.35, 2.51, 14.5], [4.35, 0.0, 16.34], [6.53, 1.26, 18.18], [4.35, 2.51, 19.05], [6.53, 1.26, 20.83], [4.35, 2.51, 21.7], [4.35, 0.0, 23.54], [6.53, 1.26, 25.38], [4.35, 2.51, 26.25], [6.53, 1.26, 28.03], [4.35, 2.5, 28.91], [0.0, 7.54, 30.79], [6.52, 1.25, 32.71], [4.36, 2.61, 33.3], [4.35, 5.02, 6.72], [2.18, 6.28, 7.19], [2.18, 3.77, 9.12], [4.36, 5.02, 10.96], [2.18, 6.28, 11.85], [4.35, 5.03, 13.63], [2.18, 6.28, 14.5], [2.18, 3.77, 16.34], [4.35, 5.03, 18.18], [2.18, 6.28, 19.05], [4.35, 5.03, 20.83], [2.18, 6.28, 21.7], [2.18, 3.77, 23.54], [4.35, 5.03, 25.38], [2.18, 6.28, 26.25], [4.35, 5.03, 28.03], [2.17, 6.29, 28.92], [2.17, 3.76, 30.73], [4.36, 5.01, 32.46], [2.3, 6.18, 33.32], [-2.17, 3.93, 58.08], [-2.18, 6.34, 57.09], [4.44, 2.74, 57.07], [-0.09, 2.74, 57.06], [2.17, 6.46, 57.31], [4.17, 5.3, 56.12], [2.18, 1.42, 56.43], [6.53, 1.22, 56.12], [0.18, 5.32, 56.12], [4.34, 5.2, 53.5], [2.17, 1.43, 53.71], [6.52, 1.42, 53.5], [0.0, 5.2, 53.5], [-2.18, 6.46, 52.72], [4.35, 2.69, 52.72], [-0.0, 2.69, 52.72], [2.17, 6.46, 52.72], [-2.18, 6.46, 50.06], [4.35, 2.69, 50.06], [-0.0, 2.69, 50.06], [2.17, 6.46, 50.06], [4.35, 5.2, 49.21], [2.17, 1.43, 49.21], [6.53, 1.43, 49.21], [-0.0, 5.2, 49.21], [4.35, 5.2, 46.55], [2.17, 1.43, 46.55], [6.53, 1.43, 46.55], [-0.0, 5.2, 46.55], [-2.18, 6.46, 45.7], [4.35, 2.69, 45.7], [-0.0, 2.69, 45.7], [2.17, 6.46, 45.7], [-2.18, 6.46, 43.04], [4.35, 2.69, 43.04], [-0.0, 2.69, 43.04], [2.17, 6.46, 43.04], [4.35, 5.2, 42.19], [2.17, 1.43, 42.19], [6.53, 1.43, 42.19], [-0.0, 5.2, 42.19], [4.36, 5.18, 39.57], [2.19, 1.41, 39.54], [6.52, 1.41, 39.54], [0.0, 5.2, 39.54], [-2.19, 6.43, 38.67], [4.36, 2.68, 38.65], [0.0, 2.67, 38.75], [2.2, 6.43, 38.67], [-2.37, 6.45, 36.04], [4.34, 3.03, 36.03], [-0.01, 2.78, 36.08], [2.35, 6.45, 36.04], [2.31, 1.45, 35.54], [6.37, 1.45, 35.54], [-0.01, 5.44, 35.54]], "largest_force_eV_per_A": 0.078}, "notes_on_the_results": {"warnings": ["The slab of CdSe carries a field, by which its levels are put 0.27 eV higher at the interface than in its middle. The values are less sure for that.", "CdSe's bare levels, and so the dipole, are those of its partly filled plane, and may be far from a real surface's. So may the line-up, where the crystals hardly bond."]}, "run_times": ["structure search with the learned potential PET-MAD and D3 (136 atoms): 203 s on 16 vCPUs (AMD EPYC).", "r²SCAN+rVV10 potentials and edges of a bulk crystal in our DFT code, 2 runs (4 to 5 atoms): 6 s each on 16 vCPUs (AMD EPYC).", "HSE06 band edges of a bulk crystal in our DFT code, 2 runs (4 to 5 atoms): 7 to 26 s each on 16 vCPUs (AMD EPYC, Intel Xeon).", "r²SCAN+rVV10 relaxation of a slab in our DFT code, 5 runs (56 to 136 atoms): 24 to 366 s each on 16 vCPUs (AMD EPYC, Intel Xeon).", "r²SCAN+rVV10 single point of a slab in our DFT code, 5 runs (56 to 136 atoms): 48 to 797 s each on 16 vCPUs (AMD EPYC, Intel Xeon)."]}